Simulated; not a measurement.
{"material": "P4₁2₁2 Ti₅Si₄(101) on F-43m BP(110)", "family": "metals on semiconductors and insulators", "design": {"substrate": "BP", "film": "Ti5Si4", "fit": 1}, "method": "One abrupt interface between two stoichiometric slabs in vacuum, at 0 K, with the film strained to the substrate. Indices are on the axes of each space group's standard setting. Each crystal was relaxed beforehand in r²SCAN+rVV10 in VASP. The learned potential PET-MAD ranked its faces and endings, and with D3 chose the arrangement, and but for magnetic metals and some other magnets set the film's thinning and inner displacements and each slab's far face, which DFT holds as they are. r²SCAN+rVV10 in our DFT code (PAW, 480 eV, dipole correction) relaxed up to 6 Å on each side of the interface, and the same atoms of each slab alone, for up to three pairs of endings. The values are those of the pair with the highest work of separation less the cost of its two cuts, which is the potential's less what the bare slabs gain in DFT. Band edges are those of the unstrained bulk crystals in HSE06, plus any spin–orbit shift from r²SCAN in VASP, lined up by the atoms' potentials in each slab's middle, and followed to the interface along any field there.", "check_against_measurements": {"summary": "The barriers were compared with published measurements on 249 pairs, whatever face was measured and with a pair's two barriers related by its measured gap, and were 0.45 eV off for electrons and 0.53 for holes (root mean square), with the largest misses on wide gaps. Their differences between two substrates under one metal beat predicting none, though for electrons only narrowly without the gaps of over 5 eV, but those between two metals on one substrate didn't: they were 0.44 eV off against 0.38, though 70% of those measured at 0.2 eV or more had the right sign. The works were compared with those of 62 pairs, mostly from liquid drops on ceramics or glass and then raised by 28% (the median by which the solid metals' calculated surface energies exceed their liquids' measured surface tensions), and were 0.76 J/m² too high on average, most of all on nitrides, SiC and diamond, and their differences were worse than predicting none (1.04 against 0.54 J/m²). The dipole is unchecked. Where two metals' barriers were calculated to differ by 0.65 eV or more, the measured difference was typically a third of that, so a ranking of metals is the calculation's, and may not hold in real contacts. The 25 electron barriers that were calculated at 0.6 eV or less, with 1.5 eV or more for holes, were 0.5 eV too low on average. About a fifth of the library was added after this comparison: most of its magnets, ordered alloys and semimetals, every crystal of over 24 atoms, and those with Pr, Nd or a noble gas. Eleven electron barriers with those metals, seven of them Cr's, were then 0.77 eV off, or 0.43 without Cr on BN, which was 2.2 eV too low. Three more were stopped unfinished.", "properties": {"electron barrier": {"bar": "missed, with an error in a change of substrate of 0.63 eV, against a bar of 0.40 and 1.31 for predicting no change", "least_change_taken_as_resolved": "0.65 eV"}, "hole barrier": {"bar": "missed, with an error in a change of substrate of 0.80 eV, against a bar of 0.40 and 1.71 for predicting no change", "least_change_taken_as_resolved": "0.8 eV"}}, "failed": {"a barrier's change between two metals on one substrate": "an error of 0.44 eV, against a bar of 0.40 and 0.38 for predicting no change", "work of separation": "an error in a change of 1.04 J/m², against a bar of 0.45 and 0.54 for predicting no change"}}, "known_limit": "Against measurements of liquid metals on crystals with a gap, this method's works of separation did worse than predicting no change. They are those of ideal, clean faces, and can be many times the measured ones, above all on diamond, SiC and nitrides. Our DFT code often warns that a k-mesh, which is shifted off Γ, lacks the crystal's symmetry. For 107 bulk crystals with that warning, the HSE06 gaps were within 0.1 eV of VASP's. Its effect on the slabs is untested.", "warnings": ["Only those faces of Ti₅Si₄ that have small cells were tried, so it may have one of lower energy.", "Nothing tests how far the two crystals would react in time, or whether this interface could be grown. Other faces, endings or oxygen contents can give very different values."], "substrate": {"formula": "BP", "space_group": "F-43m", "lattice_lengths_A": [4.527, 4.527, 4.527], "face": "(110)", "cells_in_the_ending": 1, "outer_planes_before_relaxing": "BP, BP at 1.6 Å", "on_the_relaxed_bare_face": "each element's outermost atom lies at a depth of 0.0 Å for P and 0.5 Å for B", "hse06_gap_eV": 1.95, "r2scan_rvv10_gap_without_spin_orbit_coupling_eV": 1.38, "spin_orbit_coupling_included": false, "bare_ionisation_energy_eV": 6.09, "bare_electron_affinity_eV": 4.14}, "film": {"formula": "Ti5Si4", "space_group": "P4_12_12", "lattice_lengths_A": [6.679, 6.679, 12.144], "face": "(101)", "cells_in_the_ending": 1, "outer_planes_before_relaxing": "TiSi, Si at 0.4 Å, Ti₂Si at 0.9 Å, Ti₄ at 1.4 Å (the cut goes through a plane of TiSi₄, and leaves it partly filled, with TiSi)", "on_the_relaxed_bare_face": "each element's outermost atom lies at a depth of 0.0 Å for Si and 0.7 Å for Ti", "note": "The lattice lengths are the unstrained crystal's, and the bare levels the strained film's.", "bare_work_function_eV": 4.49}, "fit": "1 cell of Ti₅Si₄(101) on 6 of BP(110), with [010] along [1-10], in 86.9 Å² and 240 atoms; the film is strained by −2.0% and −4.1% in the plane and +2.1% along its normal", "values": {"electron_barrier_eV": 0.99, "hole_barrier_eV": 0.96, "work_of_separation_J_per_m2": 2.56, "shortest_distance_across_A": 2.1, "interface_dipole_eV": -0.64}, "standard_errors": {}, "definitions": {"electron_barrier_eV": "The substrate's conduction edge less the Fermi level.", "hole_barrier_eV": "The Fermi level less the substrate's valence edge.", "work_of_separation_J_per_m2": "The energy to part the interface into two relaxed slabs, with the film still strained.", "shortest_distance_across_A": "The shortest distance between an atom of the substrate and one of the film.", "interface_dipole_eV": "How far joining raises the film's levels against the substrate's, from where a common vacuum level puts them."}, "search": ["the learned potential PET-MAD, with D3's dispersion, relaxed 48 placings of 3 pairs of endings, and has a work of separation of 2.83 J/m² for this one", "BP ends, before relaxing and in one cell of its face, in BP, BP at 1.6 Å", "Ti₅Si₄ ends, before relaxing and in one cell of its face, in TiSi, Si at 0.4 Å, Ti₂Si at 0.9 Å, Ti₄ at 1.4 Å (the cut goes through a plane of TiSi₄, and leaves it partly filled, with TiSi)", "Ti₅Si₄ is chiral, and the search may have laid it in either hand"], "other_endings": ["in the same DFT with Ti₅Si₄ ending in Si₃, TiSi at 0.5 Å, Ti₂Si at 1.0 Å, Ti₄ at 1.6 Å (the cut goes through a plane of Si₄, and leaves it partly filled, with Si₃), which ranks 0.27 J/m² behind: electron barrier 0.96 eV, hole barrier 0.99 eV, dipole −0.21 eV and work of separation 2.29 J/m², with a bare work function of 4.89 eV for Ti₅Si₄ and Si–B nearest across (its joined cell's furthest atom, of Si, moved 0.77 Å)", "in the same DFT with Ti₅Si₄ ending in Si₂, TiSi at 0.4 Å, Ti₂Si at 0.9 Å, Ti₄ at 1.5 Å (the cut goes through a plane of Si₄, and leaves it partly filled, with Si₂), which ranks 0.35 J/m² behind: electron barrier 1.08 eV, hole barrier 0.87 eV, dipole −0.57 eV and work of separation 2.19 J/m², with a bare work function of 4.65 eV for Ti₅Si₄ and Si–B nearest across (its joined cell's furthest atom, of Si, moved 0.51 Å)"], "bonding": "shortest distance across 2.10 Å (Si–B, the film's atom first); contacts within 1.17 times their covalent radii and 0.7 Å of both atoms' shortest: Si–B 3.5 per nm² at 2.10–2.19 Å, Si–P 3.5 per nm² at 2.18–2.42 Å, Ti–B 13.8 per nm² at 2.19–2.82 Å, Ti–P 13.8 per nm² at 2.38–3.06 Å", "structure": {"cell_A": [[6.402, 0.0, 0.0], [0.0, 13.581, 0.0], [0.0, 0.0, 48.0]], "symbols": "B P B P B P B P B P B P B P B P B P B P B P B P B P B P B P B P B P B P B P B P B P B P B P B P B P B P B P B P B P B P B P B P B P B P B P B P B P B P B P B P B P B P B P B P B P B P B P B P B P B P B P B P B P B P B P B P B P B P B P B P B P B P B P B P B P B P B P B P B P B P B P B P B P B P B P B P B P B P B P B P B P B P B P B P Si Si Si Ti Si Ti Ti Si Ti Ti Ti Ti Ti Ti Si Si Si Ti Si Si Ti Si Si Si Ti Ti Ti Ti Ti Ti Si Ti Ti Si Ti Si Si Si Si Ti Si Ti Ti Si Ti Ti Ti Ti Ti Ti Si Si Si Ti Si Si Ti Si Si Si Ti Ti Ti Ti Ti Ti Si Ti Ti Si Ti Si", "substrate_atoms": 168, "positions_from_the_learned_potential_A": [[1.6, 2.03, 7.72], [0.0, 1.09, 7.24], [0.0, 0.0, 8.96], [1.6, 3.43, 8.99], [1.6, 2.26, 10.6], [0.0, 1.13, 10.58], [0.0, 0.0, 12.19], [1.6, 3.4, 12.19], [1.6, 2.26, 13.79], [0.0, 1.13, 13.79], [0.0, 0.0, 15.39], [1.6, 3.4, 15.39], [1.6, 2.26, 16.99], [0.0, 1.13, 16.99], [0.0, 0.0, 18.59], [1.6, 3.4, 18.59], [1.6, 2.26, 20.19], [0.0, 1.13, 20.19], [0.0, 0.0, 21.79], [1.6, 3.4, 21.79], [1.6, 2.27, 23.4], [0.0, 1.14, 23.4], [6.4, 0.04, 25.02], [1.59, 3.37, 25.02], [1.6, 2.26, 26.66], [6.37, 1.14, 26.68], [6.31, 13.49, 28.23], [1.67, 3.45, 28.25], [1.6, 6.56, 7.72], [0.0, 5.61, 7.24], [0.0, 4.53, 8.96], [1.6, 7.95, 8.99], [1.6, 6.79, 10.6], [0.0, 5.66, 10.58], [0.0, 4.53, 12.19], [1.6, 7.92, 12.19], [1.6, 6.79, 13.79], [0.0, 5.66, 13.79], [0.0, 4.53, 15.39], [1.6, 7.92, 15.39], [1.6, 6.79, 16.99], [0.0, 5.66, 16.99], [0.0, 4.53, 18.59], [1.6, 7.92, 18.59], [1.6, 6.79, 20.19], [0.0, 5.66, 20.19], [0.0, 4.53, 21.79], [1.6, 7.92, 21.79], [1.6, 6.77, 23.35], [6.4, 5.64, 23.39], [6.4, 4.5, 25.0], [1.61, 7.91, 24.9], [1.65, 6.76, 26.46], [0.02, 5.64, 26.6], [0.07, 4.47, 28.15], [1.7, 8.12, 27.83], [1.6, 11.08, 7.72], [0.0, 10.14, 7.24], [0.0, 9.06, 8.96], [1.6, 12.48, 8.99], [1.6, 11.32, 10.6], [0.0, 10.18, 10.58], [0.0, 9.05, 12.19], [1.6, 12.45, 12.19], [1.6, 11.32, 13.79], [0.0, 10.19, 13.79], [0.0, 9.05, 15.39], [1.6, 12.45, 15.39], [1.6, 11.32, 16.99], [0.0, 10.19, 16.99], [0.0, 9.05, 18.59], [1.6, 12.45, 18.59], [1.6, 11.32, 20.19], [0.0, 10.19, 20.19], [0.0, 9.05, 21.79], [1.6, 12.45, 21.79], [1.6, 11.33, 23.41], [0.0, 10.2, 23.38], [0.01, 9.05, 24.97], [1.6, 12.48, 25.02], [1.61, 11.31, 26.6], [6.39, 10.22, 26.56], [6.38, 9.13, 28.11], [1.5, 12.34, 28.32], [4.8, 2.03, 7.72], [3.2, 1.09, 7.24], [3.2, 0.0, 8.96], [4.8, 3.43, 8.99], [4.8, 2.26, 10.6], [3.2, 1.13, 10.58], [3.2, 0.0, 12.19], [4.8, 3.4, 12.19], [4.8, 2.26, 13.79], [3.2, 1.13, 13.79], [3.2, 0.0, 15.39], [4.8, 3.4, 15.39], [4.8, 2.26, 16.99], [3.2, 1.13, 16.99], [3.2, 0.0, 18.59], [4.8, 3.4, 18.59], [4.8, 2.26, 20.19], [3.2, 1.13, 20.19], [3.2, 0.0, 21.79], [4.8, 3.4, 21.79], [4.8, 2.26, 23.41], [3.2, 1.14, 23.41], [3.19, 0.03, 25.03], [4.79, 3.37, 25.04], [4.76, 2.25, 26.67], [3.15, 1.12, 26.7], [3.12, 0.0, 28.3], [4.77, 3.35, 28.39], [4.8, 6.56, 7.72], [3.2, 5.61, 7.24], [3.2, 4.53, 8.96], [4.8, 7.95, 8.99], [4.8, 6.79, 10.6], [3.2, 5.66, 10.58], [3.2, 4.53, 12.19], [4.8, 7.92, 12.19], [4.8, 6.79, 13.79], [3.2, 5.66, 13.79], [3.2, 4.53, 15.39], [4.8, 7.92, 15.39], [4.8, 6.79, 16.99], [3.2, 5.66, 16.99], [3.2, 4.53, 18.59], [4.8, 7.92, 18.59], [4.8, 6.79, 20.19], [3.2, 5.66, 20.19], [3.2, 4.53, 21.79], [4.8, 7.92, 21.79], [4.8, 6.77, 23.37], [3.2, 5.64, 23.4], [3.2, 4.49, 25.0], [4.81, 7.92, 24.94], [4.82, 6.76, 26.49], [3.24, 5.63, 26.59], [3.26, 4.65, 28.3], [4.8, 7.9, 28.05], [4.8, 11.08, 7.72], [3.2, 10.14, 7.24], [3.2, 9.06, 8.96], [4.8, 12.48, 8.99], [4.8, 11.32, 10.6], [3.2, 10.18, 10.58], [3.2, 9.05, 12.19], [4.8, 12.45, 12.19], [4.8, 11.32, 13.79], [3.2, 10.19, 13.79], [3.2, 9.05, 15.39], [4.8, 12.45, 15.39], [4.8, 11.32, 16.99], [3.2, 10.19, 16.99], [3.2, 9.05, 18.59], [4.8, 12.45, 18.59], [4.8, 11.32, 20.19], [3.2, 10.19, 20.19], [3.2, 9.05, 21.79], [4.8, 12.45, 21.79], [4.8, 11.33, 23.38], [3.2, 10.2, 23.38], [3.21, 9.04, 24.95], [4.8, 12.5, 24.96], [4.81, 11.34, 26.49], [3.23, 10.22, 26.52], [3.28, 9.21, 28.19], [4.66, 12.44, 28.1], [1.14, 11.37, 40.76], [5.12, 10.69, 40.59], [3.62, 7.02, 40.67], [2.74, 9.32, 40.21], [0.48, 3.95, 40.11], [5.66, 8.27, 39.99], [1.54, 6.17, 39.54], [3.66, 0.92, 39.66], [3.26, 11.97, 39.35], [2.53, 3.05, 38.95], [4.79, 5.2, 39.36], [1.3, 0.26, 39.12], [0.31, 11.1, 38.41], [5.67, 2.19, 38.82], [5.29, 13.29, 38.46], [4.5, 9.91, 38.39], [1.18, 8.49, 38.34], [3.61, 7.59, 38.02], [5.97, 6.8, 37.87], [2.85, 5.21, 37.64], [0.41, 4.46, 37.43], [4.43, 3.53, 37.23], [1.15, 2.06, 37.14], [2.2, 12.34, 37.13], [2.54, 9.83, 36.83], [3.49, 0.96, 36.82], [4.59, 11.74, 36.53], [1.53, 6.83, 36.33], [5.69, 8.93, 36.26], [0.19, 13.53, 36.31], [0.64, 11.04, 35.85], [4.71, 5.82, 35.75], [2.5, 3.65, 35.66], [3.4, 7.94, 35.31], [5.68, 2.72, 35.15], [0.57, 4.95, 34.89], [1.58, 1.42, 34.83], [4.78, 0.2, 34.71], [3.8, 10.23, 34.68], [2.51, 12.45, 34.41], [0.17, 7.21, 34.32], [5.73, 11.56, 33.87], [1.52, 9.35, 33.86], [3.8, 4.08, 33.64], [3.38, 1.6, 33.23], [2.44, 6.23, 33.38], [4.73, 8.4, 33.3], [1.37, 3.39, 33.01], [0.33, 0.61, 32.7], [5.75, 5.26, 32.77], [5.37, 2.79, 32.35], [4.41, 13.1, 32.32], [1.29, 11.67, 32.3], [3.64, 10.71, 32.08], [6.11, 9.98, 31.99], [2.72, 8.38, 31.77], [0.37, 7.56, 31.79], [4.28, 6.66, 31.54], [1.28, 5.28, 31.2], [2.18, 1.9, 31.08], [2.55, 12.98, 30.6], [3.5, 4.07, 30.88], [4.5, 1.29, 30.27], [1.49, 9.93, 30.12], [5.88, 12.08, 30.45], [0.18, 3.29, 30.21], [0.47, 0.81, 30.01], [4.8, 8.87, 30.23], [2.66, 6.74, 29.69], [3.76, 10.9, 29.54], [5.31, 5.74, 29.54], [0.41, 7.59, 29.47]], "relaxed_positions_A": [[1.6, 2.03, 7.72], [0.0, 1.09, 7.24], [0.0, 0.0, 8.96], [1.6, 3.43, 8.99], [1.6, 2.26, 10.6], [0.0, 1.13, 10.58], [0.0, 0.0, 12.19], [1.6, 3.4, 12.19], [1.6, 2.26, 13.79], [0.0, 1.13, 13.79], [0.0, 0.0, 15.39], [1.6, 3.4, 15.39], [1.6, 2.26, 16.99], [0.0, 1.13, 16.99], [0.0, 0.0, 18.59], [1.6, 3.4, 18.59], [1.6, 2.26, 20.19], [0.0, 1.13, 20.19], [0.0, 0.0, 21.79], [1.6, 3.4, 21.79], [1.6, 2.27, 23.4], [0.0, 1.14, 23.41], [6.4, 0.03, 25.03], [1.59, 3.37, 25.02], [1.59, 2.27, 26.66], [6.37, 1.14, 26.69], [6.33, 13.48, 28.24], [1.64, 3.45, 28.24], [1.6, 6.56, 7.72], [0.0, 5.61, 7.24], [0.0, 4.53, 8.96], [1.6, 7.95, 8.99], [1.6, 6.79, 10.6], [0.0, 5.66, 10.58], [0.0, 4.53, 12.19], [1.6, 7.92, 12.19], [1.6, 6.79, 13.79], [0.0, 5.66, 13.79], [0.0, 4.53, 15.39], [1.6, 7.92, 15.39], [1.6, 6.79, 16.99], [0.0, 5.66, 16.99], [0.0, 4.53, 18.59], [1.6, 7.92, 18.59], [1.6, 6.79, 20.19], [0.0, 5.66, 20.19], [0.0, 4.53, 21.79], [1.6, 7.92, 21.79], [1.6, 6.77, 23.36], [6.4, 5.65, 23.4], [6.4, 4.51, 25.01], [1.61, 7.91, 24.93], [1.64, 6.76, 26.5], [0.01, 5.64, 26.63], [0.04, 4.45, 28.18], [1.73, 8.07, 27.94], [1.6, 11.08, 7.72], [0.0, 10.14, 7.24], [0.0, 9.06, 8.96], [1.6, 12.48, 8.99], [1.6, 11.32, 10.6], [0.0, 10.18, 10.58], [0.0, 9.05, 12.19], [1.6, 12.45, 12.19], [1.6, 11.32, 13.79], [0.0, 10.19, 13.79], [0.0, 9.05, 15.39], [1.6, 12.45, 15.39], [1.6, 11.32, 16.99], [0.0, 10.19, 16.99], [0.0, 9.05, 18.59], [1.6, 12.45, 18.59], [1.6, 11.32, 20.19], [0.0, 10.19, 20.19], [0.0, 9.05, 21.79], [1.6, 12.45, 21.79], [1.6, 11.33, 23.41], [0.0, 10.2, 23.39], [0.01, 9.06, 24.99], [1.6, 12.47, 25.03], [1.62, 11.32, 26.62], [6.41, 10.22, 26.59], [6.41, 9.13, 28.17], [1.53, 12.38, 28.31], [4.8, 2.03, 7.72], [3.2, 1.09, 7.24], [3.2, 0.0, 8.96], [4.8, 3.43, 8.99], [4.8, 2.26, 10.6], [3.2, 1.13, 10.58], [3.2, 0.0, 12.19], [4.8, 3.4, 12.19], [4.8, 2.26, 13.79], [3.2, 1.13, 13.79], [3.2, 0.0, 15.39], [4.8, 3.4, 15.39], [4.8, 2.26, 16.99], [3.2, 1.13, 16.99], [3.2, 0.0, 18.59], [4.8, 3.4, 18.59], [4.8, 2.26, 20.19], [3.2, 1.13, 20.19], [3.2, 0.0, 21.79], [4.8, 3.4, 21.79], [4.8, 2.26, 23.41], [3.2, 1.14, 23.41], [3.2, 0.02, 25.04], [4.8, 3.38, 25.03], [4.76, 2.26, 26.67], [3.16, 1.13, 26.7], [3.15, 0.03, 28.32], [4.73, 3.28, 28.42], [4.8, 6.56, 7.72], [3.2, 5.61, 7.24], [3.2, 4.53, 8.96], [4.8, 7.95, 8.99], [4.8, 6.79, 10.6], [3.2, 5.66, 10.58], [3.2, 4.53, 12.19], [4.8, 7.92, 12.19], [4.8, 6.79, 13.79], [3.2, 5.66, 13.79], [3.2, 4.53, 15.39], [4.8, 7.92, 15.39], [4.8, 6.79, 16.99], [3.2, 5.66, 16.99], [3.2, 4.53, 18.59], [4.8, 7.92, 18.59], [4.8, 6.79, 20.19], [3.2, 5.66, 20.19], [3.2, 4.53, 21.79], [4.8, 7.92, 21.79], [4.8, 6.78, 23.38], [3.2, 5.64, 23.4], [3.2, 4.5, 25.0], [4.81, 7.93, 24.95], [4.8, 6.76, 26.51], [3.23, 5.62, 26.6], [3.22, 4.63, 28.31], [4.8, 7.89, 28.08], [4.8, 11.08, 7.72], [3.2, 10.14, 7.24], [3.2, 9.06, 8.96], [4.8, 12.48, 8.99], [4.8, 11.32, 10.6], [3.2, 10.18, 10.58], [3.2, 9.05, 12.19], [4.8, 12.45, 12.19], [4.8, 11.32, 13.79], [3.2, 10.19, 13.79], [3.2, 9.05, 15.39], [4.8, 12.45, 15.39], [4.8, 11.32, 16.99], [3.2, 10.19, 16.99], [3.2, 9.05, 18.59], [4.8, 12.45, 18.59], [4.8, 11.32, 20.19], [3.2, 10.19, 20.19], [3.2, 9.05, 21.79], [4.8, 12.45, 21.79], [4.81, 11.33, 23.39], [3.2, 10.2, 23.39], [3.21, 9.05, 24.97], [4.81, 12.49, 24.98], [4.82, 11.34, 26.52], [3.24, 10.23, 26.54], [3.29, 9.25, 28.22], [4.67, 12.44, 28.12], [1.12, 11.32, 40.85], [5.11, 10.64, 40.69], [3.6, 6.97, 40.77], [2.73, 9.28, 40.31], [0.46, 3.91, 40.21], [5.64, 8.22, 40.09], [1.52, 6.13, 39.64], [3.64, 0.87, 39.76], [3.25, 11.92, 39.45], [2.52, 3.0, 39.04], [4.77, 5.15, 39.46], [1.28, 0.21, 39.21], [0.3, 11.05, 38.51], [5.65, 2.15, 38.92], [5.27, 13.24, 38.56], [4.48, 9.86, 38.49], [1.16, 8.44, 38.44], [3.59, 7.54, 38.11], [5.96, 6.75, 37.97], [2.83, 5.16, 37.74], [0.39, 4.41, 37.53], [4.42, 3.48, 37.32], [1.13, 2.01, 37.24], [2.19, 12.3, 37.23], [2.52, 9.78, 36.93], [3.48, 0.91, 36.92], [4.57, 11.69, 36.63], [1.51, 6.78, 36.43], [5.67, 8.88, 36.36], [0.17, 13.48, 36.41], [0.62, 11.0, 35.95], [4.69, 5.77, 35.85], [2.48, 3.61, 35.76], [3.38, 7.9, 35.41], [5.67, 2.67, 35.25], [0.55, 4.91, 34.99], [1.56, 1.38, 34.93], [4.76, 0.15, 34.79], [3.79, 10.18, 34.78], [2.48, 12.41, 34.52], [0.16, 7.18, 34.42], [5.71, 11.51, 33.92], [1.5, 9.32, 33.92], [3.79, 4.03, 33.76], [3.36, 1.55, 33.3], [2.47, 6.21, 33.49], [4.7, 8.35, 33.37], [1.36, 3.32, 33.13], [0.3, 0.57, 32.81], [5.72, 5.23, 32.88], [5.36, 2.75, 32.43], [4.37, 13.06, 32.4], [1.28, 11.63, 32.39], [3.62, 10.67, 32.15], [6.1, 9.93, 32.03], [2.7, 8.32, 31.83], [0.35, 7.5, 31.84], [4.29, 6.61, 31.58], [1.29, 5.21, 31.42], [2.14, 1.9, 31.14], [2.51, 12.94, 30.65], [3.51, 4.04, 31.05], [4.46, 1.31, 30.34], [1.47, 9.84, 30.14], [5.86, 12.06, 30.53], [0.17, 3.31, 30.25], [0.43, 0.8, 30.07], [4.74, 8.83, 30.27], [2.53, 6.6, 29.84], [3.74, 10.9, 29.59], [5.12, 5.68, 29.42], [0.32, 7.5, 29.49]], "largest_force_eV_per_A": 0.068}, "run_times": ["structure search with the learned potential PET-MAD and D3 (240 atoms): 922 s on 16 vCPUs (AMD EPYC).", "r²SCAN+rVV10 potentials and edges of a bulk crystal in our DFT code (2 atoms): 6 s on 16 vCPUs (Intel Xeon).", "HSE06 band edges of a bulk crystal in our DFT code (2 atoms): 7 s on 16 vCPUs (Intel Xeon).", "r²SCAN+rVV10 relaxation of a slab in our DFT code, 7 runs (72 to 240 atoms): 110 to 1,422 s each on 16 vCPUs (AMD EPYC, Intel Xeon).", "r²SCAN+rVV10 single point of a slab in our DFT code, 3 runs (240 atoms): 288 to 507 s each on 60 vCPUs (AMD EPYC).", "r²SCAN+rVV10 single point of a slab in our DFT code, 4 runs (72 to 168 atoms): 74 to 150 s each on 16 vCPUs (AMD EPYC, Intel Xeon)."]}